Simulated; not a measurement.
{"material": "Pnma LaAsTe(100) on P6₃mc CuI(10-10)", "family": "junctions of semiconductors and insulators", "design": {"substrate": "CuI P6_3mc", "film": "LaAsTe", "fit": 1}, "method": "One abrupt interface between two stoichiometric slabs in vacuum, at 0 K, with the film strained to the substrate. Indices are on the axes of each space group's standard setting. Each crystal was relaxed beforehand in r²SCAN+rVV10 in VASP. The learned potential PET-MAD ranked its faces and endings, and with D3 chose the arrangement, and but for magnetic metals and some other magnets set the film's thinning and inner displacements and each slab's far face, which DFT holds as they are. r²SCAN+rVV10 in our DFT code (PAW, 480 eV, dipole correction) relaxed up to 6 Å on each side of the interface, and the same atoms of each slab alone, for up to three pairs of endings. The values are those of the pair with the highest work of separation less the cost of its two cuts, which is the potential's less what the bare slabs gain in DFT. Band edges are those of the unstrained bulk crystals in HSE06, plus any spin–orbit shift from r²SCAN in VASP, lined up by the atoms' potentials in each slab's middle, and followed to the interface along any field there.", "check_against_measurements": {"summary": "The valence offsets were compared with published measurements on 103 pairs, whatever face was measured, and the conduction offsets on 40, many of them derived from measured gaps. They were 0.91 and 0.93 eV off (root mean square). Half of the valence offsets were within 0.38 eV, but 19 missed by over 1 eV, and the worst by 3.9 eV. Sorted afterwards, those with a face that is said to be made neutral by a partly filled plane, or with a warning of a field, did no better than predicting no change, and those with a gap of over 6 eV were about 1.2 eV off. The work and the dipole are unchecked. About a fifth of the library was added after this comparison: most of its magnets, ordered alloys and semimetals, every crystal of over 24 atoms, and those with Pr, Nd or a noble gas.", "properties": {"valence offset": {"bar": "missed, with a mean error in a change of 0.92 eV, against a bar of 0.35 and 1.76 for predicting no change", "least_change_taken_as_resolved": "0.95 eV"}, "conduction offset": {"bar": "missed, with a mean error in a change of 0.70 eV, against a bar of 0.35 and 1.42 for predicting no change", "least_change_taken_as_resolved": "0.95 eV"}}}, "warnings": ["Spin–orbit coupling may close or invert LaAsTe's gap, which these edges don't allow for, so they may be out by a few tenths of an eV.", "Nothing tests how far the two crystals would react in time, or whether this interface could be grown. Other faces, endings or oxygen contents can give very different values."], "caution": "Some of these results are doubtful; see the notes after them.", "substrate": {"formula": "CuI", "space_group": "P6_3mc", "lattice_lengths_A": [4.216, 4.216, 6.964], "face": "(10-10)", "cells_in_the_ending": 1, "outer_planes_before_relaxing": "CuI, CuI at 1.2 Å", "on_the_relaxed_bare_face": "each element's outermost atom lies at a depth of 0.0 Å for I and 1.3 Å for Cu", "hse06_gap_eV": 2.59, "r2scan_rvv10_gap_without_spin_orbit_coupling_eV": 1.72, "spin_orbit_coupling_included": true, "bare_ionisation_energy_eV": 5.47, "bare_electron_affinity_eV": 2.88}, "film": {"formula": "LaAsTe", "space_group": "Pnma", "lattice_lengths_A": [7.898, 4.183, 10.36], "face": "(100)", "cells_in_the_ending": 1, "outer_planes_before_relaxing": "La, AsTe at 1.5 Å, AsTe at 2.9 Å", "on_the_relaxed_bare_face": "each element's outermost atom lies at a depth of 0.0 Å for La, 0.8 Å for Te and 1.1 Å for As", "note": "The lattice lengths are the unstrained crystal's, and the bare levels the strained film's.", "hse06_gap_eV": 0.46, "r2scan_rvv10_gap_without_spin_orbit_coupling_eV": 0.27, "spin_orbit_coupling_included": true, "bare_ionisation_energy_eV": 2.68, "bare_electron_affinity_eV": 2.23}, "fit": "2 cells of LaAsTe(100) on 3 of CuI(10-10), with [010] along [1-210], in 88.1 Å² and 132 atoms; the film is strained by +0.8% and +0.8% in the plane and −0.6% along its normal", "values": {"valence_offset_eV": 1.34, "conduction_offset_eV": -0.8, "work_of_separation_J_per_m2": 0.75, "shortest_distance_across_A": 2.32, "interface_dipole_eV": -1.45, "alignment": "straddling (type I), with the lower conduction edge in LaAsTe and the higher valence edge in LaAsTe"}, "standard_errors": {}, "definitions": {"valence_offset_eV": "The film's valence edge less the substrate's.", "conduction_offset_eV": "The film's conduction edge less the substrate's.", "work_of_separation_J_per_m2": "The energy to part the interface into two relaxed slabs, with the film still strained.", "shortest_distance_across_A": "The shortest distance between an atom of the substrate and one of the film.", "interface_dipole_eV": "How far joining raises the film's levels against the substrate's, from where a common vacuum level puts them."}, "search": ["the learned potential PET-MAD, with D3's dispersion, relaxed 32 placings, and has a work of separation of 0.75 J/m² for this one", "CuI ends, before relaxing and in one cell of its face, in CuI, CuI at 1.2 Å", "LaAsTe ends, before relaxing and in one cell of its face, in La, AsTe at 1.5 Å, AsTe at 2.9 Å"], "other_endings": [], "bonding": "shortest distance across 2.32 Å (As–Cu, the film's atom first); contacts within 1.17 times their covalent radii and 0.7 Å of both atoms' shortest: As–Cu 1.1 per nm² at 2.32 Å, Te–Cu 2.3 per nm² at 2.51–2.54 Å, La–I 6.8 per nm² at 3.34–3.60 Å, La–Cu 1.1 per nm² at 3.46 Å", "structure": {"cell_A": [[4.216, 0.0, 0.0], [0.0, 20.892, 0.0], [0.0, 0.0, 53.76]], "symbols": "Cu I Cu I Cu I Cu I Cu I Cu I Cu I Cu I Cu I Cu I Cu I Cu I Cu I Cu I Cu I Cu I Cu I Cu I Cu I Cu I Cu I Cu I Cu I Cu I Cu I Cu I Cu I Cu I Cu I Cu I La Te As As Te La La Te As As Te La La Te As As Te La La Te As As Te La La Te As As Te La La Te As As Te La La Te As As Te La La Te As As Te La La Te As As Te La La Te As As Te La La Te As As Te La La Te As As Te La", "substrate_atoms": 60, "positions_from_the_learned_potential_A": [[3.69, 20.58, 7.86], [4.07, 4.54, 6.53], [1.96, 3.82, 7.81], [1.64, 1.15, 7.8], [2.18, 0.07, 10.07], [2.1, 4.44, 10.32], [0.0, 3.48, 11.48], [0.0, 0.9, 11.48], [4.22, 0.0, 13.91], [4.22, 4.38, 13.91], [2.11, 3.48, 15.13], [2.11, 0.9, 15.13], [2.11, 0.0, 17.56], [2.11, 4.38, 17.56], [0.0, 3.47, 18.74], [0.0, 0.89, 18.68], [0.01, 20.64, 21.06], [0.04, 4.53, 21.19], [2.17, 5.45, 22.61], [2.12, 1.13, 21.82], [3.69, 6.65, 7.86], [4.07, 11.5, 6.53], [1.96, 10.79, 7.81], [1.64, 8.11, 7.8], [2.18, 7.03, 10.07], [2.1, 11.4, 10.32], [0.0, 10.45, 11.48], [0.0, 7.86, 11.48], [4.22, 6.97, 13.91], [4.22, 11.35, 13.91], [2.11, 10.45, 15.13], [2.11, 7.86, 15.13], [2.11, 6.97, 17.56], [2.11, 11.35, 17.56], [0.0, 10.4, 18.71], [4.21, 7.83, 18.87], [4.15, 7.15, 21.49], [4.2, 11.14, 21.33], [2.1, 10.8, 22.95], [2.06, 8.11, 22.68], [3.69, 13.61, 7.86], [4.07, 18.47, 6.53], [1.96, 17.75, 7.81], [1.64, 15.07, 7.8], [2.18, 14.0, 10.07], [2.1, 18.36, 10.32], [0.0, 17.41, 11.48], [0.0, 14.83, 11.48], [4.22, 13.93, 13.91], [4.22, 18.31, 13.91], [2.11, 17.41, 15.13], [2.11, 14.83, 15.13], [2.11, 13.93, 17.56], [2.11, 18.31, 17.56], [0.01, 17.7, 19.06], [4.21, 15.04, 18.46], [0.01, 13.49, 20.44], [4.2, 18.15, 21.66], [2.06, 17.08, 23.0], [2.11, 14.64, 21.59], [2.11, 18.6, 47.23], [0.0, 20.74, 46.41], [0.01, 16.64, 46.15], [2.11, 17.37, 44.72], [2.12, 13.35, 44.73], [2.11, 20.72, 43.74], [0.02, 15.25, 43.35], [0.01, 18.6, 42.38], [0.0, 12.17, 42.28], [2.12, 0.91, 40.91], [2.12, 15.34, 40.86], [2.11, 18.55, 39.86], [0.01, 13.32, 39.42], [0.01, 20.57, 38.41], [0.01, 16.58, 38.38], [2.12, 17.36, 36.98], [2.12, 13.37, 36.94], [2.12, 20.61, 35.93], [0.01, 15.39, 35.5], [0.01, 18.59, 34.49], [0.01, 12.13, 34.45], [2.12, 0.91, 33.06], [2.12, 15.34, 33.02], [2.11, 18.55, 32.01], [0.01, 13.32, 31.57], [0.01, 20.57, 30.56], [0.01, 16.58, 30.53], [2.1, 17.39, 29.16], [2.11, 13.35, 29.02], [2.12, 20.49, 28.15], [4.21, 15.5, 27.7], [0.01, 18.57, 26.73], [0.0, 12.21, 26.52], [2.1, 0.82, 25.47], [2.11, 15.69, 25.15], [0.01, 13.54, 23.93], [2.11, 8.16, 47.23], [0.0, 10.29, 46.41], [0.01, 6.2, 46.15], [2.11, 6.92, 44.72], [2.12, 2.9, 44.73], [2.11, 10.27, 43.74], [0.02, 4.81, 43.35], [0.01, 8.15, 42.38], [0.0, 1.72, 42.28], [2.12, 11.36, 40.91], [2.12, 4.9, 40.86], [2.11, 8.1, 39.86], [0.01, 2.88, 39.42], [0.01, 10.12, 38.41], [0.01, 6.13, 38.38], [2.12, 6.91, 36.98], [2.12, 2.92, 36.94], [2.12, 10.16, 35.93], [0.01, 4.94, 35.5], [0.01, 8.14, 34.49], [0.01, 1.69, 34.45], [2.12, 11.36, 33.06], [2.12, 4.9, 33.02], [2.11, 8.1, 32.01], [0.01, 2.88, 31.57], [0.01, 10.12, 30.56], [0.01, 6.13, 30.53], [2.1, 6.94, 29.14], [2.11, 2.95, 29.09], [2.12, 10.05, 28.01], [0.0, 5.02, 27.64], [0.01, 8.12, 26.65], [0.01, 1.69, 26.78], [2.11, 11.4, 25.21], [2.12, 4.79, 25.05], [0.01, 2.59, 24.0]], "relaxed_positions_A": [[3.69, 20.58, 7.86], [4.07, 4.54, 6.53], [1.96, 3.82, 7.81], [1.64, 1.15, 7.8], [2.18, 0.07, 10.07], [2.1, 4.44, 10.32], [0.0, 3.48, 11.48], [0.0, 0.9, 11.48], [4.22, 0.0, 13.91], [4.22, 4.38, 13.91], [2.11, 3.48, 15.13], [2.11, 0.9, 15.13], [2.11, 0.0, 17.56], [2.11, 4.38, 17.56], [-0.0, 3.46, 18.76], [0.0, 0.87, 18.68], [0.01, 20.69, 21.14], [0.09, 4.53, 21.18], [2.26, 5.46, 22.63], [2.12, 1.16, 21.81], [3.69, 6.65, 7.86], [4.07, 11.5, 6.53], [1.96, 10.79, 7.81], [1.64, 8.11, 7.8], [2.18, 7.03, 10.07], [2.1, 11.4, 10.32], [0.0, 10.45, 11.48], [0.0, 7.86, 11.48], [4.22, 6.97, 13.91], [4.22, 11.35, 13.91], [2.11, 10.45, 15.13], [2.11, 7.86, 15.13], [2.11, 6.97, 17.56], [2.11, 11.35, 17.56], [0.0, 10.4, 18.74], [4.21, 7.83, 18.87], [4.1, 7.12, 21.53], [4.2, 11.16, 21.33], [2.1, 10.85, 22.99], [2.01, 8.11, 22.68], [3.69, 13.61, 7.86], [4.07, 18.47, 6.53], [1.96, 17.75, 7.81], [1.64, 15.07, 7.8], [2.18, 14.0, 10.07], [2.1, 18.36, 10.32], [0.0, 17.41, 11.48], [0.0, 14.83, 11.48], [4.22, 13.93, 13.91], [4.22, 18.31, 13.91], [2.11, 17.41, 15.13], [2.11, 14.83, 15.13], [2.11, 13.93, 17.56], [2.11, 18.31, 17.56], [0.0, 17.65, 19.05], [4.22, 15.02, 18.45], [-0.0, 13.55, 20.51], [4.21, 18.17, 21.63], [2.09, 17.08, 23.01], [2.1, 14.67, 21.59], [2.11, 18.64, 47.22], [0.01, 20.77, 46.41], [0.01, 16.68, 46.14], [2.12, 17.4, 44.72], [2.13, 13.38, 44.73], [2.12, 20.75, 43.74], [0.02, 15.29, 43.35], [0.01, 18.63, 42.37], [0.0, 12.21, 42.28], [2.12, 0.95, 40.9], [2.12, 15.38, 40.86], [2.12, 18.59, 39.86], [0.01, 13.36, 39.42], [0.01, 20.61, 38.41], [0.01, 16.61, 38.37], [2.12, 17.39, 36.98], [2.12, 13.4, 36.94], [2.12, 20.64, 35.93], [0.01, 15.42, 35.49], [0.01, 18.62, 34.48], [0.01, 12.17, 34.45], [2.12, 0.95, 33.05], [2.12, 15.38, 33.01], [2.12, 18.59, 32.01], [0.01, 13.36, 31.57], [0.01, 20.61, 30.56], [0.01, 16.61, 30.52], [2.1, 17.41, 29.11], [2.11, 13.3, 28.97], [2.12, 20.47, 28.17], [4.22, 15.5, 27.71], [0.01, 18.56, 26.76], [0.0, 12.25, 26.58], [2.11, 0.85, 25.48], [2.11, 15.74, 25.17], [-0.0, 13.62, 23.97], [2.11, 8.19, 47.22], [0.01, 10.32, 46.41], [0.01, 6.23, 46.14], [2.12, 6.96, 44.72], [2.13, 2.94, 44.73], [2.12, 10.31, 43.74], [0.02, 4.84, 43.35], [0.01, 8.18, 42.37], [0.0, 1.76, 42.28], [2.12, 11.39, 40.9], [2.12, 4.93, 40.86], [2.12, 8.14, 39.86], [0.01, 2.91, 39.42], [0.01, 10.16, 38.41], [0.01, 6.17, 38.37], [2.12, 6.95, 36.98], [2.12, 2.96, 36.94], [2.12, 10.2, 35.93], [0.01, 4.98, 35.49], [0.01, 8.18, 34.48], [0.01, 1.72, 34.45], [2.12, 11.39, 33.05], [2.12, 4.93, 33.01], [2.12, 8.14, 32.01], [0.01, 2.91, 31.57], [0.01, 10.16, 30.56], [0.01, 6.17, 30.52], [2.11, 6.97, 29.1], [2.12, 2.94, 29.04], [2.11, 10.01, 28.02], [0.01, 5.04, 27.64], [0.0, 8.11, 26.63], [0.02, 1.72, 26.87], [2.11, 11.5, 25.22], [2.12, 4.78, 25.05], [0.01, 2.61, 24.04]], "largest_force_eV_per_A": 0.044}, "notes_on_the_results": {"warnings": ["Alone, the slab of LaAsTe has states deep in its gap, as a face that isn't fully reconstructed does. Its bare levels, the dipole and the work may therefore be far from a real surface's, and so may the line-up where the crystals hardly bond.", "The joined cell has next to no gap in r²SCAN, so the offsets depend on how the states there are filled.", "The joined cell has rearranged, moving an atom of Cu in CuI by 2.0 Å, and another search could end elsewhere.", "Alone, the slab of CuI has rearranged, moving an atom of Cu by 1.4 Å. Its bare levels are that slab's, and the work is measured against it."]}, "run_times": ["structure search with the learned potential PET-MAD and D3 (132 atoms): 188 s on 16 vCPUs (AMD EPYC).", "r²SCAN+rVV10 potentials and edges of a bulk crystal in our DFT code, 2 runs (4 to 12 atoms): 6 to 10 s each on 16 vCPUs (AMD EPYC, Intel Xeon).", "HSE06 band edges of a bulk crystal in our DFT code, 2 runs (4 to 12 atoms): 8 to 24 s each on 16 vCPUs (AMD EPYC).", "r²SCAN+rVV10 relaxation of a slab in our DFT code, 3 runs (60 to 132 atoms): 103 to 1,261 s each on 16 vCPUs (AMD EPYC).", "r²SCAN+rVV10 single point of a slab in our DFT code, 3 runs (60 to 132 atoms): 120 to 652 s each on 16 vCPUs (AMD EPYC, Intel Xeon)."]}